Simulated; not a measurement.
{"formula": "Sr2Au5Ga4", "space_group": "Fmmm", "property": "plasma frequency and Fermi velocity", "method": {"name": "r²SCAN", "program": "The DFT code and BoltzTraP2 26.3.1", "known_error": "In our tests on 28 metals, its plasma frequencies missed the measured ones by 13% in the median and were mostly too high, most of all in the magnets Fe and FeSn, at 1.7 and 2.6 times the measured."}, "notes": ["BoltzTraP2 interpolated the bands from 2656 irreducible k-points. The sums over the Fermi surface are at 300 K, without spin–orbit coupling. The plasma frequency is Drude's, unscreened. All electrons are taken to have one mean free path λ, which isn't calculated. Correlations that make electrons heavier are left out."], "structure": {"cell": {"a": 6.116, "b": 10.245, "c": 15.305}, "sites": [["Sr", "8i", 0, 0, 0.3625], ["Au", "4a", 0, 0, 0], ["Au", "8e", 0.25, 0.25, 0], ["Au", "8f", 0.25, 0.25, 0.25], ["Ga", "16m", 0, 0.1552, 0.1303]], "relaxed_in": "r²SCAN", "starting_structure": "a guess, made by putting other elements into a known structure and scaling its cell"}, "values": {"plasma_frequency_eV": 4.38, "rms_fermi_velocity_1e5_m_per_s": 6.44, "resistivity_times_mean_free_path_1e-16_ohm_m2": 17.8, "lowest_plasma_frequency_eV": 3.48, "highest_plasma_frequency_eV": 5.35, "resistivity_times_mean_free_path_along_best_axis_1e-16_ohm_m2": 13.1, "resistivity_times_mean_free_path_along_worst_axis_1e-16_ohm_m2": 24.6}, "ground_state": {"method": "r²SCAN", "program": "dft", "energy_above_hull_meV_per_atom": 89, "magnetic_order": "none"}, "notes_on_the_results": {"notes": ["The plasma frequency is 5.35 eV along c, 4.11 along a and 3.48 along b, with a root mean square of 4.38. On their own k-mesh, these sums have 0.39 states per eV and atom at the Fermi level.", "The resistivity times λ is 13.1 × 10⁻¹⁶ Ω m² along c, 19.5 along a and 24.6 along b, with a harmonic mean of 17.8."]}, "run_times": {"this_property": ["r²SCAN single point with band energies, 10 runs (11 atoms, 192 k-points): from 9 s (bands at 66 k-points) to 58 s (bands at 320 k-points) on 16 vCPUs, summing to 6.7 min.", "BoltzTraP2, band interpolation and Boltzmann transport, 5 runs (11 atoms, 6 bands): from 8 s (66 irreducible k-points) to 54 s (2,656 irreducible k-points) on 4 vCPUs (AMD EPYC), summing to 91 s.", "Together these used 1.9 vCPU-hours."]}}